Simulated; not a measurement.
{"material": "Cmcm ScSi(010) on P-3m1 La₂O₃(01-11)", "family": "metals on semiconductors and insulators", "design": {"substrate": "La2O3", "film": "ScSi", "fit": 1}, "method": "One abrupt interface between two stoichiometric slabs in vacuum, at 0 K, with the film strained to the substrate. Indices are on the axes of each space group's standard setting. Each crystal was relaxed beforehand in r²SCAN+rVV10 in VASP. The learned potential PET-MAD ranked its faces and endings, and with D3 chose the arrangement, and but for magnetic metals and some other magnets set the film's thinning and inner displacements and each slab's far face, which DFT holds as they are. r²SCAN+rVV10 in our DFT code (PAW, 480 eV, dipole correction) relaxed up to 6 Å on each side of the interface, and the same atoms of each slab alone, for up to three pairs of endings. The values are those of the pair with the highest work of separation less the cost of its two cuts, which is the potential's less what the bare slabs gain in DFT. Band edges are those of the unstrained bulk crystals in HSE06, plus any spin–orbit shift from r²SCAN in VASP, lined up by the atoms' potentials in each slab's middle, and followed to the interface along any field there.", "check_against_measurements": {"summary": "The barriers were compared with published measurements on 249 pairs, whatever face was measured and with a pair's two barriers related by its measured gap, and were 0.45 eV off for electrons and 0.53 for holes (root mean square), with the largest misses on wide gaps. Their differences between two substrates under one metal beat predicting none, though for electrons only narrowly without the gaps of over 5 eV, but those between two metals on one substrate didn't: they were 0.44 eV off against 0.38, though 70% of those measured at 0.2 eV or more had the right sign. The works were compared with those of 62 pairs, mostly from liquid drops on ceramics or glass and then raised by 28% (the median by which the solid metals' calculated surface energies exceed their liquids' measured surface tensions), and were 0.76 J/m² too high on average, most of all on nitrides, SiC and diamond, and their differences were worse than predicting none (1.04 against 0.54 J/m²). The dipole is unchecked. Where two metals' barriers were calculated to differ by 0.65 eV or more, the measured difference was typically a third of that, so a ranking of metals is the calculation's, and may not hold in real contacts. The 25 electron barriers that were calculated at 0.6 eV or less, with 1.5 eV or more for holes, were 0.5 eV too low on average. About a fifth of the library was added after this comparison: most of its magnets, ordered alloys and semimetals, every crystal of over 24 atoms, and those with Pr, Nd or a noble gas. Eleven electron barriers with those metals, seven of them Cr's, were then 0.77 eV off, or 0.43 without Cr on BN, which was 2.2 eV too low. Three more were stopped unfinished.", "properties": {"electron barrier": {"bar": "missed, with an error in a change of substrate of 0.63 eV, against a bar of 0.40 and 1.31 for predicting no change", "least_change_taken_as_resolved": "0.65 eV"}, "hole barrier": {"bar": "missed, with an error in a change of substrate of 0.80 eV, against a bar of 0.40 and 1.71 for predicting no change", "least_change_taken_as_resolved": "0.8 eV"}}, "failed": {"a barrier's change between two metals on one substrate": "an error of 0.44 eV, against a bar of 0.40 and 0.38 for predicting no change", "work of separation": "an error in a change of 1.04 J/m², against a bar of 0.45 and 0.54 for predicting no change"}}, "known_limit": "Against measurements of liquid metals on crystals with a gap, this method's works of separation did worse than predicting no change. They are those of ideal, clean faces, and can be many times the measured ones, above all on diamond, SiC and nitrides.", "warnings": ["Nothing tests how far the two crystals would react in time, or whether this interface could be grown. Other faces, endings or oxygen contents can give very different values."], "substrate": {"formula": "La2O3", "space_group": "P-3m1", "lattice_lengths_A": [3.924, 3.924, 6.077], "face": "(01-11)", "cells_in_the_ending": 1, "outer_planes_before_relaxing": "O, LaO at 0.8 Å, La at 1.2 Å, O at 1.9 Å", "on_the_relaxed_bare_face": "each element's outermost atom lies at a depth of 0.0 Å for O and 0.6 Å for La", "hse06_gap_eV": 5.27, "r2scan_rvv10_gap_without_spin_orbit_coupling_eV": 4.18, "spin_orbit_coupling_included": true, "bare_ionisation_energy_eV": 5.92, "bare_electron_affinity_eV": 0.65}, "film": {"formula": "ScSi", "space_group": "Cmcm", "lattice_lengths_A": [3.986, 9.885, 3.663], "face": "(010)", "cells_in_the_ending": 1, "outer_planes_before_relaxing": "Sc, Si at 0.6 Å, Si at 2.2 Å, Sc at 2.8 Å", "on_the_relaxed_bare_face": "each element's outermost atom lies at a depth of 0.0 Å for Sc and 0.4 Å for Si", "note": "The lattice lengths are the unstrained crystal's, and the bare levels the strained film's.", "bare_work_function_eV": 2.6}, "fit": "4 cells of ScSi(010) on 2 of La₂O₃(01-11), with [100] along [2-1-10], in 54.6 Å² and 118 atoms; the film is strained by −1.6% and −5.0% in the plane and +1.0% along its normal", "values": {"electron_barrier_eV": 0.58, "hole_barrier_eV": 4.7, "work_of_separation_J_per_m2": 1.55, "shortest_distance_across_A": 2.06, "interface_dipole_eV": 1.37}, "standard_errors": {}, "definitions": {"electron_barrier_eV": "The substrate's conduction edge less the Fermi level.", "hole_barrier_eV": "The Fermi level less the substrate's valence edge.", "work_of_separation_J_per_m2": "The energy to part the interface into two relaxed slabs, with the film still strained.", "shortest_distance_across_A": "The shortest distance between an atom of the substrate and one of the film.", "interface_dipole_eV": "How far joining raises the film's levels against the substrate's, from where a common vacuum level puts them."}, "search": ["the learned potential PET-MAD, with D3's dispersion, relaxed 32 placings, and has a work of separation of 1.95 J/m² for this one", "La₂O₃ ends, before relaxing and in one cell of its face, in O, LaO at 0.8 Å, La at 1.2 Å, O at 1.9 Å", "ScSi ends, before relaxing and in one cell of its face, in Sc, Si at 0.6 Å, Si at 2.2 Å, Sc at 2.8 Å"], "other_endings": [], "bonding": "shortest distance across 2.06 Å (Sc–O, the film's atom first); contacts within 1.17 times their covalent radii and 0.7 Å of both atoms' shortest: Sc–O 7.3 per nm² at 2.06–2.15 Å, Si–La 7.3 per nm² at 3.13–3.68 Å", "structure": {"cell_A": [[3.924, 0.0, 0.0], [0.0, 13.926, 0.0], [0.0, 0.0, 48.0]], "symbols": "O La O La O O La O La O O La O La O O La O La O O La O La O O La O La O O La O La O O La O La O O La O La O O La O La O O La O La O O La O La O O La O La O O La O La O Sc Si Si Sc Sc Si Si Sc Sc Si Si Sc Sc Si Si Sc Sc Si Si Sc Sc Si Si Sc Sc Si Si Sc Sc Si Si Sc Sc Si Si Sc Sc Si Si Sc Sc Si Si Sc Sc Si Si Sc", "substrate_atoms": 70, "positions_from_the_learned_potential_A": [[1.96, 5.97, 6.96], [3.92, 4.84, 7.54], [1.97, 2.83, 7.97], [3.92, 1.05, 8.1], [1.96, 13.87, 8.75], [0.0, 4.35, 9.82], [1.96, 3.18, 10.44], [3.92, 1.31, 10.65], [0.0, 6.43, 11.03], [1.96, 5.31, 11.67], [1.96, 2.65, 12.77], [0.0, 1.53, 13.43], [0.0, 6.63, 13.69], [1.96, 4.78, 13.96], [0.0, 3.65, 14.62], [3.92, 0.99, 15.73], [0.0, 6.83, 16.4], [1.96, 4.98, 16.66], [3.92, 3.12, 16.92], [1.96, 1.99, 17.59], [3.92, 6.3, 18.7], [1.96, 5.17, 19.37], [0.0, 3.32, 19.63], [1.96, 1.46, 19.89], [0.0, 0.34, 20.56], [2.08, 4.7, 21.74], [0.12, 3.55, 22.34], [2.14, 1.71, 22.66], [2.09, 6.8, 22.78], [0.14, 5.73, 23.65], [0.33, 2.92, 24.64], [2.28, 1.91, 25.3], [3.21, 13.84, 26.22], [0.58, 5.12, 25.89], [2.56, 3.89, 26.5], [3.92, 12.93, 6.96], [1.96, 11.8, 7.54], [0.0, 9.79, 7.97], [1.96, 8.01, 8.1], [3.92, 6.9, 8.75], [1.96, 11.31, 9.82], [3.92, 10.14, 10.44], [1.96, 8.27, 10.65], [1.96, 13.4, 11.03], [0.0, 12.28, 11.67], [3.92, 9.62, 12.77], [1.96, 8.49, 13.43], [1.96, 13.6, 13.69], [3.92, 11.74, 13.96], [1.96, 10.62, 14.62], [1.96, 7.96, 15.73], [1.96, 13.79, 16.4], [0.0, 11.94, 16.66], [1.96, 10.09, 16.92], [0.0, 8.96, 17.59], [1.96, 13.26, 18.7], [0.0, 12.13, 19.37], [1.96, 10.28, 19.63], [3.92, 8.43, 19.89], [1.96, 7.3, 20.56], [3.82, 11.66, 21.74], [1.84, 10.51, 22.34], [3.75, 8.67, 22.66], [3.8, 13.77, 22.78], [1.83, 12.7, 23.65], [1.64, 9.88, 24.64], [3.61, 8.87, 25.31], [2.7, 6.87, 26.22], [1.39, 12.08, 25.89], [3.34, 10.86, 26.49], [2.95, 1.84, 41.04], [0.99, 3.58, 40.56], [0.99, 1.84, 38.94], [2.95, 3.58, 38.33], [0.99, 1.84, 36.18], [2.95, 3.58, 35.58], [2.95, 1.84, 33.97], [0.99, 3.58, 33.37], [2.95, 1.83, 31.23], [0.97, 3.57, 30.62], [1.0, 1.83, 28.99], [2.87, 3.59, 28.48], [2.95, 5.32, 41.04], [0.99, 7.06, 40.56], [0.99, 5.32, 38.94], [2.95, 7.06, 38.33], [0.99, 5.32, 36.18], [2.95, 7.06, 35.58], [2.95, 5.32, 33.97], [0.99, 7.06, 33.37], [2.92, 5.33, 31.24], [0.97, 7.08, 30.61], [0.9, 5.33, 29.06], [2.85, 7.05, 28.31], [2.95, 8.81, 41.04], [0.99, 10.55, 40.56], [0.99, 8.8, 38.94], [2.95, 10.54, 38.33], [0.99, 8.8, 36.18], [2.95, 10.54, 35.58], [2.95, 8.8, 33.97], [0.99, 10.54, 33.37], [2.95, 8.8, 31.23], [1.01, 10.53, 30.62], [0.98, 8.79, 28.99], [3.04, 10.56, 28.47], [2.95, 12.29, 41.04], [0.99, 0.1, 40.56], [0.99, 12.28, 38.94], [2.95, 0.1, 38.33], [0.99, 12.28, 36.18], [2.95, 0.1, 35.58], [2.95, 12.28, 33.97], [0.99, 0.1, 33.37], [2.98, 12.29, 31.24], [1.01, 0.11, 30.61], [1.08, 12.3, 29.06], [3.05, 0.08, 28.3]], "relaxed_positions_A": [[1.96, 5.97, 6.96], [3.92, 4.84, 7.54], [1.97, 2.83, 7.97], [3.92, 1.05, 8.1], [1.96, 13.87, 8.75], [0.0, 4.35, 9.82], [1.96, 3.18, 10.44], [3.92, 1.31, 10.65], [0.0, 6.43, 11.03], [1.96, 5.31, 11.67], [1.96, 2.65, 12.77], [0.0, 1.53, 13.43], [0.0, 6.63, 13.69], [1.96, 4.78, 13.96], [0.0, 3.65, 14.62], [3.92, 0.99, 15.73], [0.0, 6.83, 16.4], [1.96, 4.98, 16.66], [3.92, 3.12, 16.92], [1.96, 1.99, 17.59], [3.92, 6.3, 18.7], [1.96, 5.17, 19.37], [0.0, 3.32, 19.63], [1.96, 1.46, 19.89], [0.0, 0.34, 20.56], [2.07, 4.7, 21.71], [0.11, 3.54, 22.39], [2.1, 1.7, 22.46], [2.11, 6.83, 22.8], [0.15, 5.74, 23.65], [0.31, 2.75, 24.6], [2.28, 1.88, 25.5], [3.22, 13.78, 26.24], [0.63, 5.14, 25.96], [2.61, 3.9, 26.52], [3.92, 12.93, 6.96], [1.96, 11.8, 7.54], [0.0, 9.79, 7.97], [1.96, 8.01, 8.1], [3.92, 6.9, 8.75], [1.96, 11.31, 9.82], [3.92, 10.14, 10.44], [1.96, 8.27, 10.65], [1.96, 13.4, 11.03], [0.0, 12.28, 11.67], [3.92, 9.62, 12.77], [1.96, 8.49, 13.43], [1.96, 13.6, 13.69], [3.92, 11.74, 13.96], [1.96, 10.62, 14.62], [1.96, 7.96, 15.73], [1.96, 13.79, 16.4], [0.0, 11.94, 16.66], [1.96, 10.09, 16.92], [0.0, 8.96, 17.59], [1.96, 13.26, 18.7], [0.0, 12.13, 19.37], [1.96, 10.28, 19.63], [3.92, 8.43, 19.89], [1.96, 7.3, 20.56], [3.81, 11.67, 21.71], [1.85, 10.51, 22.39], [3.79, 8.67, 22.46], [3.78, 13.79, 22.8], [1.81, 12.7, 23.65], [1.65, 9.72, 24.6], [3.61, 8.85, 25.5], [2.68, 6.82, 26.25], [1.34, 12.1, 25.96], [3.29, 10.86, 26.52], [2.95, 1.84, 41.08], [0.99, 3.58, 40.6], [0.99, 1.84, 38.99], [2.95, 3.58, 38.37], [0.99, 1.84, 36.23], [2.95, 3.58, 35.63], [2.95, 1.84, 34.01], [0.99, 3.58, 33.41], [2.95, 1.83, 31.24], [0.96, 3.56, 30.67], [1.0, 1.83, 28.95], [2.88, 3.6, 28.54], [2.95, 5.32, 41.08], [0.99, 7.06, 40.6], [0.99, 5.32, 38.99], [2.95, 7.06, 38.37], [0.99, 5.32, 36.23], [2.95, 7.06, 35.63], [2.95, 5.32, 34.01], [0.99, 7.06, 33.41], [2.92, 5.33, 31.25], [0.96, 7.08, 30.64], [0.9, 5.33, 29.08], [2.84, 7.03, 28.38], [2.95, 8.8, 41.08], [0.99, 10.54, 40.6], [0.99, 8.8, 38.99], [2.95, 10.54, 38.37], [0.99, 8.8, 36.23], [2.95, 10.54, 35.63], [2.95, 8.8, 34.01], [0.99, 10.54, 33.41], [2.94, 8.79, 31.24], [1.01, 10.52, 30.67], [0.97, 8.79, 28.95], [3.02, 10.56, 28.54], [2.95, 12.28, 41.08], [0.99, 0.1, 40.6], [0.99, 12.28, 38.99], [2.95, 0.1, 38.37], [0.99, 12.28, 36.23], [2.95, 0.1, 35.63], [2.95, 12.28, 34.01], [0.99, 0.1, 33.41], [2.98, 12.29, 31.25], [1.02, 0.12, 30.64], [1.07, 12.29, 29.08], [3.06, 0.07, 28.38]], "largest_force_eV_per_A": 0.021}, "run_times": ["structure search with the learned potential PET-MAD and D3 (118 atoms): 110 s on 16 vCPUs (AMD EPYC).", "r²SCAN+rVV10 potentials and edges of a bulk crystal in our DFT code (5 atoms): 6 s on 16 vCPUs (AMD EPYC).", "HSE06 band edges of a bulk crystal in our DFT code (5 atoms): 7 s on 16 vCPUs (AMD EPYC).", "r²SCAN+rVV10 relaxation of a slab in our DFT code, 3 runs (48 to 118 atoms): 41 to 295 s each on 16 vCPUs (AMD EPYC, Intel Xeon).", "r²SCAN+rVV10 single point of a slab in our DFT code, 2 runs (70 to 118 atoms): 58 to 500 s each on 16 vCPUs (AMD EPYC, Intel Xeon).", "r²SCAN+rVV10 single point of a slab in our DFT code (48 atoms): 94 s on 16 vCPUs (Intel Xeon)."]}